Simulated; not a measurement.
{"material": "amorphous Si₃₉La₃₆Sc₂₅ oxynitride with 30% N", "family": "silicate, aluminate and oxynitride glasses", "design": {"Al": 0, "Mg": 0, "Sr": 0, "La": 36, "Y": 0, "Sc": 25, "Ta": 0, "Ti": 0, "nitrogen": 30}, "nominal_atomic_percent": {"Si": 15.76, "La": 14.55, "Sc": 10.11, "O": 41.7, "N": 17.87}, "method": "One small cell of this glass, which a learned potential quenched from the melt. r²SCAN in the DFT code relaxed the atoms without spin, in a cell whose volume the potential had set, and HSE06 was run on the result. A gap lies between a cell's highest filled and lowest empty levels at Γ, so tail and defect states count. The formation energy is from the elements' crystals and O₂ and N₂ molecules, with no correction. The quench is many orders of magnitude faster than any real melt's, and the glass has no hydrogen or pores, so a deposited film may be denser or lighter. This composition may crystallise, unmix or lose nitrogen when it is really melted.", "check_against_measurements": "None of these values has been checked against measurements.", "atoms_in_the_cell": {"La": 12, "N": 14, "O": 33, "Sc": 8, "Si": 12}, "shows_crystalline_order": false, "formation_energy_ev_per_atom": -2.811, "r2scan_gap_ev": 3.226, "hse06_gap_ev": 4.119, "relaxation": {"converged": true, "steps": 11, "energy_change_ev": -0.206, "largest_force_left_ev_per_angstrom": 0.022}, "structure_from_the_learned_potential": {"cubic_cell_side_angstrom": 10.346, "positions_angstrom": {"La": [[10.042, 4.452, 6.093], [5.428, 9.357, 6.971], [6.07, 3.462, 8.032], [10.205, 8.24, 5.692], [2.118, 6.243, 3.381], [1.885, 1.337, 6.495], [8.328, 6.856, 8.533], [6.935, 6.1, 2.038], [3.285, 1.188, 0.339], [9.911, 3.575, 9.626], [8.256, 0.966, 5.553], [6.819, 2.302, 1.563]], "N": [[1.158, 6.268, 5.735], [3.685, 2.538, 4.572], [9.224, 1.037, 7.851], [5.996, 3.989, 3.486], [7.719, 8.753, 5.95], [6.761, 5.953, 5.537], [2.368, 7.53, 8.821], [1.458, 3.832, 7.579], [8.059, 7.652, 0.53], [3.942, 5.328, 4.942], [1.537, 1.201, 2.191], [5.523, 7.757, 4.286], [9.159, 2.277, 2.7], [8.608, 4.755, 3.968]], "O": [[7.632, 10.244, 9.943], [8.342, 4.603, 8.115], [3.487, 10.228, 4.275], [7.553, 2.459, 9.617], [5.88, 0.667, 4.947], [3.635, 2.158, 8.191], [5.038, 6.147, 0.752], [3.841, 4.747, 8.624], [9.616, 10.084, 2.402], [3.021, 9.513, 6.946], [9.868, 8.41, 8.034], [8.18, 7.613, 3.517], [0.586, 4.422, 2.647], [3.209, 8.613, 2.094], [4.978, 2.998, 0.351], [0.529, 8.331, 0.367], [6.313, 8.201, 8.942], [8.507, 4.415, 1.29], [2.233, 3.308, 10.137], [0.099, 5.944, 9.566], [4.967, 0.995, 2.53], [10.014, 1.309, 0.269], [0.69, 7.978, 3.331], [0.684, 10.223, 5.071], [1.643, 0.051, 8.919], [3.357, 4.187, 2.59], [0.647, 2.685, 5.042], [7.285, 3.231, 5.856], [4.486, 7.074, 6.779], [5.741, 8.932, 1.126], [2.303, 6.304, 0.754], [3.956, 9.532, 9.454], [6.536, 1.075, 7.704]], "Sc": [[4.859, 9.211, 2.963], [1.682, 9.78, 3.305], [3.744, 4.624, 0.557], [3.941, 7.782, 0.318], [9.521, 8.22, 1.961], [2.679, 6.003, 7.098], [10.073, 9.969, 9.286], [1.754, 2.846, 3.393]], "Si": [[4.352, 3.999, 3.956], [7.144, 4.421, 4.721], [7.193, 7.616, 4.833], [2.658, 9.171, 8.479], [10.167, 1.18, 1.89], [7.801, 1.081, 8.743], [4.543, 1.165, 4.155], [6.918, 8.766, 0.002], [1.231, 7.008, 10.01], [5.08, 6.468, 5.391], [9.341, 3.97, 2.687], [2.753, 3.491, 8.559]]}}, "structure_relaxed_by_dft": {"cubic_cell_side_angstrom": 10.346, "positions_angstrom": {"La": [[10.026, 4.471, 6.118], [5.432, 9.331, 6.865], [6.078, 3.48, 8.006], [10.264, 8.26, 5.775], [2.103, 6.259, 3.39], [1.916, 1.392, 6.509], [8.301, 6.921, 8.483], [6.945, 6.081, 2.02], [3.299, 1.224, 0.351], [9.912, 3.613, 9.615], [8.317, 0.991, 5.529], [6.833, 2.247, 1.566]], "N": [[1.193, 6.266, 5.736], [3.67, 2.517, 4.589], [9.235, 1.04, 7.844], [5.997, 3.935, 3.463], [7.752, 8.658, 6.004], [6.762, 5.921, 5.458], [2.338, 7.551, 8.81], [1.476, 3.846, 7.594], [8.049, 7.667, 0.513], [3.949, 5.292, 4.952], [1.526, 1.203, 2.232], [5.515, 7.79, 4.34], [9.144, 2.236, 2.764], [8.637, 4.75, 3.985]], "O": [[7.657, 10.263, 9.947], [8.313, 4.621, 8.144], [3.5, 10.21, 4.275], [7.535, 2.449, 9.587], [5.914, 0.637, 4.803], [3.646, 2.172, 8.212], [5.012, 6.171, 0.762], [3.866, 4.744, 8.638], [9.617, 10.062, 2.344], [3.039, 9.539, 6.969], [9.894, 8.451, 8.092], [8.147, 7.596, 3.481], [0.571, 4.388, 2.59], [3.221, 8.516, 2.169], [5.01, 3.051, 0.361], [0.559, 8.338, 0.408], [6.298, 8.283, 8.916], [8.481, 4.346, 1.306], [2.243, 3.321, 10.148], [0.075, 5.962, 9.57], [4.879, 1.002, 2.469], [10.026, 1.351, 0.281], [0.68, 7.994, 3.373], [0.665, 10.268, 5.057], [1.622, 0.081, 8.888], [3.34, 4.165, 2.605], [0.649, 2.709, 5.052], [7.293, 3.217, 5.845], [4.513, 7.041, 6.783], [5.736, 8.958, 1.123], [2.299, 6.305, 0.728], [3.892, 9.548, 9.524], [6.535, 1.045, 7.674]], "Sc": [[4.873, 9.187, 2.967], [1.664, 9.787, 3.342], [3.756, 4.634, 0.583], [3.888, 7.778, 0.335], [9.528, 8.2, 1.966], [2.697, 5.969, 7.075], [10.086, 9.985, 9.315], [1.726, 2.857, 3.399]], "Si": [[4.356, 3.968, 3.951], [7.154, 4.388, 4.683], [7.205, 7.594, 4.828], [2.647, 9.192, 8.492], [10.163, 1.184, 1.896], [7.796, 1.076, 8.717], [4.525, 1.161, 4.111], [6.909, 8.788, 10.337], [1.213, 7.02, 10.003], [5.086, 6.447, 5.38], [9.33, 3.931, 2.708], [2.768, 3.508, 8.574]]}}, "run_times": ["a learned potential's quench at 7 K/ps in LAMMPS, 4 melts to a run, 4 runs (401 to 403 atoms): 4,331 to 4,398 s each on 4 vCPUs (AMD EPYC).", "a learned potential's quench of 6 small cells in LAMMPS (79 atoms): 200 s on 4 vCPUs (AMD EPYC).", "r²SCAN relaxation, 6 runs (79 to 82 atoms): 32 to 93 s each on 16 vCPUs (AMD EPYC).", "r²SCAN single point, 6 runs (79 to 82 atoms): 8 to 11 s each on 16 vCPUs (AMD EPYC).", "HSE06 single point, 6 runs (79 to 82 atoms): 17 to 35 s each on 16 vCPUs (AMD EPYC, Intel Xeon)."]}